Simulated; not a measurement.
{"formula": "NaGd(NH2)4", "space_group": "C2/c", "property": "effective masses", "method": {"name": "r²SCAN without spin–orbit coupling or phonons, as the bare bands' conductivity masses, averaged over each edge's carriers at 300 K", "program": "The DFT code and BoltzTraP2 26.3.1", "known_error": "We have no test on magnets or on bands as narrow as its holes', whose masses depend strongly on the functional, and whose real carriers often hop as small polarons."}, "notes": ["A carrier's mass is the harmonic mean over directions.", "The distance to the next band is the least at one k-point, among the states within 0.1 eV of the edge.", "Spin–orbit coupling on its heavy atoms can change the masses markedly.", "The moments are held in their order, which a real crystal may have lost at 300 K. Another order, even of nearly the same energy, can halve or double a heavy mass.", "Coordinates of k are in the reciprocal axes of the conventional cell.", "The remaining notes are on the crystal's structure and ground state.", "The gap in r²SCAN is typically 20 to 30% too narrow, by our tests.", "r²SCAN can choose the wrong magnetic order, or give one to a crystal that really has none."], "structure": {"cell": {"a": 7.074, "b": 15.549, "c": 6.017, "beta": 123.45}, "sites": [["Na", "4e", 0, 0.0446, 0.25], ["Gd", "4e", 0, 0.816, 0.25], ["N", "8f", 0.2331, 0.0755, 0.7394], ["N", "8f", 0.2477, 0.3052, 0.7679], ["H", "8f", 0.1286, 0.3507, 0.6547], ["H", "8f", 0.1598, 0.4537, 0.0813], ["H", "8f", 0.1615, 0.4069, 0.3183], ["H", "8f", 0.1898, 0.2137, 0.3415]], "relaxed_in": "r²SCAN", "starting_structure": "a guess, made by putting other elements into another crystal's structure, and relaxing or resizing it with learned potentials"}, "values": {"electron_mass_mₑ": 0.48, "electron_masses_by_direction_mₑ": {"along b": 0.44, "at 18° from the normal to the bc plane": 0.49, "at 18° from c": 0.52}, "electron_density_of_states_mass_mₑ": 0.47, "effective_density_of_conduction_states_at_300_K_per_cm3": 8.1e+18, "conduction_bottom_at": "Γ", "distance_to_the_next_conduction_band_of_its_spin_eV": 0.8, "hole_mass_mₑ": 6.9, "hole_masses_by_direction_mₑ": {"normal to the bc plane": 4.3, "along c": 9.8, "along b": 10}, "hole_density_of_states_mass_mₑ": 8.1, "effective_density_of_valence_states_at_300_K_per_cm3": 5.8e+20, "valence_top_at": "near k = (0.46, 0.99, −0.12)", "distance_to_the_next_valence_band_of_its_spin_eV": 0.02}, "ground_state": {"method": "r²SCAN", "program": "dft", "energy_above_hull_meV_per_atom": 0, "magnetic_order": "antiferromagnetic"}, "run_times": {"this_property": ["r²SCAN single point with band energies, 7 runs (28 atoms, 144 k-points, spin-polarised): from 23 s (bands at 35 k-points) to 99 s (bands at 320 k-points) on 16 vCPUs, summing to 6.6 min.", "BoltzTraP2, band interpolation and Boltzmann transport (28 atoms, 12 bands, 582 irreducible k-points): 23 s on 4 vCPUs (AMD EPYC).", "Together these used 1.8 vCPU-hours."]}}